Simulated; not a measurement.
{"series": "Adsorption of the compounds MCp2 on TiN(111), with a full layer of O in the places of the next N, and H on one O in three", "what_changes": "the central atom M", "about": "These values are gathered from the members' own records, and the series may have further members that aren't given here. A pair of members is compared in the methods that have both. The methods disagree on it if two put it in opposite orders, each by more than any stated margin, and it's otherwise too close to tell if one is within that margin. Signs are counted likewise. A percentage is null where the mean size is within the margin. Agreement between methods doesn't show that they're right.", "quantities": [{"quantity": "adsorption energy, in eV", "methods_and_checks": ["Plane-wave PAW DFT, with one adsorbate in a periodic slab's cell. A learned potential proposed the poses, r²SCAN+rVV10 relaxed the best, and the other functionals took its lowest structure, which they relaxed again on metals and left as it was elsewhere, so another form may be lower in them. Each value is for the lowest structure found in which the adsorbate stays whole, counted from the clean slab and the free adsorbate, and is negative for binding. A member that reacted in every start, or in effect in its lowest structure, is missing. Reactions weren't searched for and no barrier was calculated, so a member with no remark on a lower product may be only metastable too. Members can also differ in their cell, as each one's coverage shows, and unlike surfaces in their slab's thickness and in how fully they're ended."], "members": [{"member": "MgCp2", "note": "1.1 per nm²; no bond to the surface; its class is unchecked against measurements", "r²SCAN+rVV10": -0.75, "rev-vdW-DF2": -0.63, "vdW-DF2": -0.64}, {"member": "CoCp2", "note": "1.1 per nm²; no bond to the surface; its class is unchecked against measurements", "r²SCAN+rVV10": -0.92, "rev-vdW-DF2": -0.88, "vdW-DF2": -0.8}, {"member": "RuCp2", "note": "1.1 per nm²; no bond to the surface; its class is unchecked against measurements", "r²SCAN+rVV10": -0.94, "rev-vdW-DF2": -0.8, "vdW-DF2": -0.76}], "agreement": {"margin": 0.05, "all methods": {"on_each_member's_sign": {"agree": 3, "disagree": 0}, "on_each_pair's_order": {"agree": 2, "disagree": 0, "too_close_to_tell": 1}}, "rev-vdW-DF2 against r²SCAN+rVV10": {"on_each_member's_sign": {"agree": 3, "disagree": 0}, "on_each_pair's_order": {"agree": 2, "disagree": 0, "too_close_to_tell": 1}, "mean_difference": 0.1, "mean_absolute_difference_as_percent_of_the_mean_size": 11.5, "mean_absolute_difference_in_changes_between_members_as_percent_of_their_mean_size": 52.6}, "vdW-DF2 against r²SCAN+rVV10": {"on_each_member's_sign": {"agree": 3, "disagree": 0}, "on_each_pair's_order": {"agree": 2, "disagree": 0, "too_close_to_tell": 1}, "mean_difference": 0.137, "mean_absolute_difference_as_percent_of_the_mean_size": 15.7, "mean_absolute_difference_in_changes_between_members_as_percent_of_their_mean_size": 36.8}}}]}